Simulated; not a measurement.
{"material": "F-43m AlSb(111)B on P6₃/mmc MoS₂(0001)", "family": "junctions of semiconductors and insulators", "design": {"substrate": "MoS2", "film": "AlSb", "fit": 1}, "method": "One abrupt interface between two stoichiometric slabs in vacuum, at 0 K, with the film strained to the substrate. Indices are on the axes of each space group's standard setting. Each crystal was relaxed beforehand in r²SCAN+rVV10 in VASP. The learned potential PET-MAD ranked its faces and endings, and with D3 chose the arrangement, and but for magnetic metals and some other magnets set the film's thinning and inner displacements and each slab's far face, which DFT holds as they are. r²SCAN+rVV10 in our DFT code (PAW, 480 eV, dipole correction) relaxed up to 6 Å on each side of the interface, and the same atoms of each slab alone, for up to three pairs of endings. The values are those of the pair with the highest work of separation less the cost of its two cuts, which is the potential's less what the bare slabs gain in DFT. Band edges are those of the unstrained bulk crystals in HSE06, plus any spin–orbit shift from r²SCAN in VASP, lined up by the atoms' potentials in each slab's middle, and followed to the interface along any field there.", "check_against_measurements": {"summary": "The valence offsets were compared with published measurements on 103 pairs, whatever face was measured, and the conduction offsets on 40, many of them derived from measured gaps. They were 0.91 and 0.93 eV off (root mean square). Half of the valence offsets were within 0.38 eV, but 19 missed by over 1 eV, and the worst by 3.9 eV. Sorted afterwards, those with a face that is said to be made neutral by a partly filled plane, or with a warning of a field, did no better than predicting no change, and those with a gap of over 6 eV were about 1.2 eV off. The work and the dipole are unchecked. About a fifth of the library was added after this comparison: most of its magnets, ordered alloys and semimetals, every crystal of over 24 atoms, and those with Pr, Nd or a noble gas.", "properties": {"valence offset": {"bar": "missed, with a mean error in a change of 0.92 eV, against a bar of 0.35 and 1.76 for predicting no change", "least_change_taken_as_resolved": "0.95 eV"}, "conduction offset": {"bar": "missed, with a mean error in a change of 0.70 eV, against a bar of 0.35 and 1.42 for predicting no change", "least_change_taken_as_resolved": "0.95 eV"}}}, "known_limit": "Our DFT code often warns that a k-mesh, which is shifted off Γ, lacks the crystal's symmetry. For 107 bulk crystals with that warning, the HSE06 gaps were within 0.1 eV of VASP's. Its effect on the slabs is untested.", "warnings": ["Nothing tests how far the two crystals would react in time, or whether this interface could be grown. Other faces, endings or oxygen contents can give very different values."], "caution": "Some of these results are doubtful; see the notes after them.", "substrate": {"formula": "MoS2", "space_group": "P6_3/mmc", "lattice_lengths_A": [3.175, 3.175, 12.402], "face": "(0001)", "cells_in_the_ending": 1, "outer_planes_before_relaxing": "S, Mo at 1.6 Å", "on_the_relaxed_bare_face": "each element's outermost atom lies at a depth of 0.0 Å for S and 1.6 Å for Mo", "hse06_gap_eV": 1.45, "r2scan_rvv10_gap_without_spin_orbit_coupling_eV": 1.01, "spin_orbit_coupling_included": true, "bare_ionisation_energy_eV": 5.73, "bare_electron_affinity_eV": 4.29}, "film": {"formula": "AlSb", "space_group": "F-43m", "lattice_lengths_A": [6.165, 6.165, 6.165], "face": "(111)B", "cells_in_the_ending": 4, "outer_planes_before_relaxing": "Al, Sb₄ at 2.7 Å", "on_the_relaxed_bare_face": "each element's outermost atom lies at a depth of 0.0 Å for Al and 0.8 Å for Sb", "note": "The lattice lengths are the unstrained crystal's, and the bare levels the strained film's.", "hse06_gap_eV": 1.55, "r2scan_rvv10_gap_without_spin_orbit_coupling_eV": 1.45, "spin_orbit_coupling_included": true, "bare_ionisation_energy_eV": 4.61, "bare_electron_affinity_eV": 3.05}, "fit": "4 cells of AlSb(111)B on 7 of MoS₂(0001), with [1-10] along [5-4-10], in 61.1 Å² and 140 atoms; the film is strained by −3.7% and −3.7% in the plane and +2.1% along its normal", "values": {"valence_offset_eV": 1.1, "conduction_offset_eV": 1.21, "work_of_separation_J_per_m2": 0.44, "shortest_distance_across_A": 2.37, "interface_dipole_eV": -0.03, "alignment": "staggered (type II), with the lower conduction edge in MoS₂ and the higher valence edge in AlSb"}, "standard_errors": {}, "definitions": {"valence_offset_eV": "The film's valence edge less the substrate's.", "conduction_offset_eV": "The film's conduction edge less the substrate's.", "work_of_separation_J_per_m2": "The energy to part the interface into two relaxed slabs, with the film still strained.", "shortest_distance_across_A": "The shortest distance between an atom of the substrate and one of the film.", "interface_dipole_eV": "How far joining raises the film's levels against the substrate's, from where a common vacuum level puts them."}, "search": ["the learned potential PET-MAD, with D3's dispersion, relaxed 32 placings of 2 pairs of endings, and has a work of separation of 0.52 J/m² for this one", "MoS₂ ends, before relaxing and in one cell of its face, in S, Mo at 1.6 Å", "AlSb(111)B is made neutral by a partly filled outer plane, and ends, before relaxing and in 4 cells of its face, in Al, Sb₄ at 2.7 Å"], "other_endings": ["in the same DFT with AlSb ending in Sb₃, Al₄ at 0.9 Å, which ranks 0.30 J/m² behind: valence offset +0.26 eV, conduction offset +0.37 eV, dipole +0.01 eV and work of separation 0.24 J/m², with a bare ionisation energy of 5.48 eV for AlSb and Sb–S nearest across (its joined cell's furthest atom, of Al, moved 0.64 Å; less sure, for states deep in a bare slab's gap)"], "bonding": "shortest distance across 2.37 Å (Al–S, the film's atom first); contacts within 1.17 times their covalent radii and 0.7 Å of both atoms' shortest: Al–S 1.6 per nm² at 2.37 Å", "structure": {"cell_A": [[-1.587, 8.248, 0.0], [-6.35, -5.499, 0.0], [0.0, 0.0, 60.48]], "symbols": "S Mo S S Mo S S Mo S S Mo S S Mo S S Mo S S Mo S S Mo S S Mo S S Mo S S Mo S S Mo S S Mo S S Mo S S Mo S S Mo S S Mo S S Mo S S Mo S S Mo S S Mo S S Mo S S Mo S S Mo S S Mo S S Mo S S Mo S S Mo S Al Al Al Sb Sb Sb Sb Al Al Al Al Sb Sb Sb Sb Al Al Al Al Sb Sb Sb Sb Al Al Al Al Sb Sb Sb Sb Al Al Al Al Sb Sb Sb Sb Al Al Al Al Sb Sb Sb Sb Al Al Al Al Sb Sb Sb Sb Al", "substrate_atoms": 84, "positions_from_the_learned_potential_A": [[-3.18, -1.83, 6.68], [-4.76, -0.92, 8.23], [-3.18, -1.83, 9.79], [-4.76, -0.92, 12.84], [-3.17, -1.83, 14.39], [-4.76, -0.92, 15.95], [-3.17, -1.83, 19.04], [-4.76, -0.92, 20.6], [-3.17, -1.83, 22.15], [-4.76, -0.91, 25.16], [-3.18, -1.8, 26.73], [-4.77, -0.89, 28.27], [-4.76, 0.92, 6.68], [-6.35, 1.83, 8.23], [-4.76, 0.92, 9.79], [-6.35, 1.83, 12.84], [-4.76, 0.92, 14.39], [-6.35, 1.83, 15.95], [-4.76, 0.92, 19.04], [-6.35, 1.83, 20.6], [-4.76, 0.92, 22.15], [-6.36, 1.83, 25.16], [-4.77, 0.92, 26.72], [-6.37, 1.82, 28.27], [-1.59, 0.92, 6.68], [-3.18, 1.83, 8.23], [-1.59, 0.92, 9.79], [-3.17, 1.83, 12.84], [-1.59, 0.92, 14.39], [-3.17, 1.83, 15.95], [-1.59, 0.92, 19.04], [-3.17, 1.83, 20.6], [-1.59, 0.92, 22.15], [-3.17, 1.83, 25.16], [-1.59, 0.91, 26.73], [-3.18, 1.82, 28.28], [-3.18, 3.67, 6.68], [-4.76, 4.58, 8.23], [-3.18, 3.67, 9.79], [-4.76, 4.58, 12.84], [-3.17, 3.67, 14.39], [-4.76, 4.58, 15.95], [-3.17, 3.67, 19.04], [-4.76, 4.58, 20.6], [-3.17, 3.67, 22.15], [-4.76, 4.58, 25.19], [-3.14, 3.64, 26.73], [-4.77, 4.58, 28.24], [-6.35, 3.67, 6.68], [-6.35, -3.67, 8.23], [-6.35, 3.67, 9.79], [-6.35, -3.67, 12.84], [-6.35, 3.67, 14.39], [-6.35, -3.67, 15.95], [-6.35, 3.67, 19.04], [-6.35, -3.67, 20.6], [-6.35, 3.67, 22.15], [-6.35, -3.67, 25.16], [-6.38, 3.64, 26.72], [-6.36, -3.66, 28.28], [-6.35, -1.83, 6.68], [-1.59, 4.58, 8.23], [-6.35, -1.83, 9.79], [-1.59, 4.58, 12.84], [-6.35, -1.83, 14.39], [-1.59, 4.58, 15.95], [-6.35, -1.83, 19.04], [-1.59, 4.58, 20.6], [-6.35, -1.83, 22.15], [-1.58, 4.57, 25.16], [-6.34, -1.84, 26.72], [-1.57, 4.57, 28.27], [-1.59, 6.42, 6.68], [-1.59, -0.92, 8.23], [-1.59, 6.42, 9.79], [-1.59, -0.92, 12.84], [-1.59, 6.42, 14.39], [-1.59, -0.92, 15.95], [-1.59, 6.42, 19.04], [-1.59, -0.92, 20.6], [-1.59, 6.42, 22.15], [-1.59, -0.92, 25.16], [-1.6, 6.4, 26.71], [-1.58, -0.92, 28.28], [-2.47, -1.59, 53.74], [-3.34, 2.86, 53.74], [-5.4, -4.13, 53.75], [-1.62, 0.88, 53.65], [-2.05, 5.07, 53.8], [-5.03, -1.59, 53.8], [-5.71, 1.9, 53.8], [-1.61, 0.89, 50.95], [-2.4, 5.02, 51.12], [-4.79, -1.85, 51.12], [-5.58, 2.26, 51.12], [-0.81, 3.21, 50.07], [-1.6, 7.28, 50.07], [-4.02, 0.43, 50.07], [-4.79, 4.56, 50.12], [-0.83, 3.17, 47.44], [-1.62, 7.3, 47.44], [-4.0, 0.42, 47.44], [-4.79, 4.55, 47.44], [-6.38, -0.03, 46.46], [-5.59, -4.16, 46.46], [-3.21, 2.72, 46.46], [-2.41, -1.41, 46.46], [-6.38, -0.03, 43.8], [-5.59, -4.16, 43.8], [-3.21, 2.72, 43.8], [-2.41, -1.41, 43.8], [-5.59, 2.26, 42.83], [-4.79, -1.87, 42.83], [-2.41, 5.01, 42.83], [-1.62, 0.88, 42.83], [-5.59, 2.26, 40.17], [-4.79, -1.87, 40.17], [-2.41, 5.01, 40.17], [-1.62, 0.88, 40.17], [-4.79, 4.55, 39.2], [-4.0, 0.42, 39.2], [-1.62, 7.3, 39.2], [-0.83, 3.17, 39.2], [-4.79, 4.55, 36.54], [-4.0, 0.42, 36.54], [-1.62, 7.3, 36.54], [-0.83, 3.17, 36.54], [-2.41, -1.4, 35.62], [-3.2, 2.71, 35.62], [-5.6, -4.16, 35.62], [-6.38, -0.03, 35.4], [-2.39, -1.26, 32.99], [-3.09, 2.61, 32.99], [-5.74, -4.2, 32.98], [-6.38, -0.03, 32.57], [-1.62, 0.88, 31.68], [-2.54, 4.99, 31.97], [-4.73, -1.98, 31.96], [-5.53, 2.38, 31.96], [-4.78, 4.56, 30.58]], "relaxed_positions_A": [[-3.18, -1.83, 6.68], [-4.76, -0.92, 8.23], [-3.18, -1.83, 9.79], [-4.76, -0.92, 12.84], [-3.17, -1.83, 14.39], [-4.76, -0.92, 15.95], [-3.17, -1.83, 19.04], [-4.76, -0.92, 20.6], [-3.17, -1.83, 22.15], [-4.76, -0.91, 25.21], [-3.18, -1.81, 26.78], [-4.77, -0.9, 28.33], [-4.76, 0.92, 6.68], [-6.35, 1.83, 8.23], [-4.76, 0.92, 9.79], [-6.35, 1.83, 12.84], [-4.76, 0.92, 14.39], [-6.35, 1.83, 15.95], [-4.76, 0.92, 19.04], [-6.35, 1.83, 20.6], [-4.76, 0.92, 22.15], [-6.36, 1.83, 25.21], [-4.77, 0.92, 26.76], [-6.37, 1.81, 28.32], [-1.59, 0.92, 6.68], [-3.18, 1.83, 8.23], [-1.59, 0.92, 9.79], [-3.17, 1.83, 12.84], [-1.59, 0.92, 14.39], [-3.17, 1.83, 15.95], [-1.59, 0.92, 19.04], [-3.17, 1.83, 20.6], [-1.59, 0.92, 22.15], [-3.17, 1.83, 25.22], [-1.59, 0.91, 26.78], [-3.18, 1.82, 28.34], [-3.18, 3.67, 6.68], [-4.76, 4.58, 8.23], [-3.18, 3.67, 9.79], [-4.76, 4.58, 12.84], [-3.17, 3.67, 14.39], [-4.76, 4.58, 15.95], [-3.17, 3.67, 19.04], [-4.76, 4.58, 20.6], [-3.17, 3.67, 22.15], [-4.77, 4.58, 25.24], [-3.15, 3.65, 26.78], [-4.77, 4.58, 28.3], [-6.35, 3.67, 6.68], [-6.35, -3.67, 8.23], [-6.35, 3.67, 9.79], [-6.35, -3.67, 12.84], [-6.35, 3.67, 14.39], [-6.35, -3.67, 15.95], [-6.35, 3.67, 19.04], [-6.35, -3.67, 20.6], [-6.35, 3.67, 22.15], [-6.36, -3.67, 25.22], [-6.38, 3.65, 26.78], [-6.36, -3.67, 28.34], [-6.35, -1.83, 6.68], [-1.59, 4.58, 8.23], [-6.35, -1.83, 9.79], [-1.59, 4.58, 12.84], [-6.35, -1.83, 14.39], [-1.59, 4.58, 15.95], [-6.35, -1.83, 19.04], [-1.59, 4.58, 20.6], [-6.35, -1.83, 22.15], [-1.59, 4.57, 25.21], [-6.34, -1.84, 26.77], [-1.57, 4.58, 28.33], [-1.59, 6.42, 6.68], [-1.59, -0.92, 8.23], [-1.59, 6.42, 9.79], [-1.59, -0.92, 12.84], [-1.59, 6.42, 14.39], [-1.59, -0.92, 15.95], [-1.59, 6.42, 19.04], [-1.59, -0.92, 20.6], [-1.59, 6.42, 22.15], [-1.59, -0.91, 25.22], [-1.6, 6.4, 26.76], [-1.59, -0.92, 28.34], [-2.47, -1.6, 53.73], [-3.34, 2.85, 53.74], [-5.4, -4.14, 53.75], [-1.62, 0.87, 53.65], [-2.04, 5.06, 53.8], [-5.03, -1.6, 53.8], [-5.71, 1.89, 53.79], [-1.61, 0.88, 50.95], [-2.4, 5.01, 51.12], [-4.79, -1.86, 51.12], [-5.58, 2.25, 51.12], [-0.81, 3.2, 50.07], [-1.6, 7.28, 50.07], [-4.02, 0.42, 50.07], [-4.79, 4.55, 50.12], [-0.82, 3.17, 47.43], [-1.62, 7.29, 47.43], [-4.0, 0.42, 47.43], [-4.79, 4.54, 47.43], [-6.38, -0.04, 46.46], [-5.59, -4.17, 46.46], [-3.21, 2.71, 46.46], [-2.41, -1.42, 46.46], [-6.38, -0.04, 43.8], [-5.59, -4.17, 43.8], [-3.21, 2.71, 43.8], [-2.41, -1.42, 43.8], [-5.59, 2.25, 42.83], [-4.79, -1.87, 42.83], [-2.41, 5.0, 42.83], [-1.62, 0.88, 42.83], [-5.59, 2.25, 40.17], [-4.79, -1.87, 40.17], [-2.41, 5.0, 40.17], [-1.62, 0.88, 40.17], [-4.79, 4.54, 39.19], [-4.0, 0.42, 39.19], [-1.62, 7.29, 39.19], [-0.82, 3.17, 39.19], [-4.79, 4.54, 36.53], [-4.0, 0.42, 36.53], [-1.62, 7.29, 36.53], [-0.82, 3.17, 36.53], [-2.41, -1.41, 35.62], [-3.2, 2.7, 35.61], [-5.59, -4.17, 35.61], [-6.38, -0.04, 35.4], [-2.38, -1.26, 32.99], [-3.08, 2.6, 32.98], [-5.74, -4.2, 32.98], [-6.37, -0.01, 32.62], [-1.62, 0.87, 31.66], [-2.51, 5.0, 31.96], [-4.74, -1.96, 31.95], [-5.53, 2.38, 31.94], [-4.78, 4.58, 30.67]], "largest_force_eV_per_A": 0.027}, "notes_on_the_results": {"warnings": ["The slab of AlSb carries a field, by which its levels are put 0.13 eV higher at the interface than in its middle. The values are less sure for that.", "Alone, the slab of AlSb has states deep in its gap, as a face that isn't fully reconstructed does. Its bare levels, the dipole and the work may therefore be far from a real surface's, and so may the line-up where the crystals hardly bond.", "The joined cell has rearranged, moving an atom of Al in AlSb by 2.8 Å, and another search could end elsewhere.", "Alone, the slab of AlSb has rearranged, moving an atom of Al by 2.9 Å, much as in the joined cell. Its bare levels are that slab's, and the work is measured against it."]}, "run_times": ["structure search with the learned potential PET-MAD and D3 (140 atoms): 196 s on 16 vCPUs (Intel Xeon).", "r²SCAN+rVV10 potentials and edges of a bulk crystal in our DFT code, 2 runs (2 to 6 atoms): 5 to 8 s each on 16 vCPUs (AMD EPYC, Intel Xeon).", "HSE06 band edges of a bulk crystal in our DFT code, 2 runs (2 to 6 atoms): 6 to 15 s each on 16 vCPUs (AMD EPYC).", "r²SCAN+rVV10 relaxation of a slab in our DFT code, 5 runs (56 to 140 atoms): 23 to 223 s each on 16 vCPUs (AMD EPYC).", "r²SCAN+rVV10 single point of a slab in our DFT code, 5 runs (56 to 140 atoms): 37 to 359 s each on 16 vCPUs (AMD EPYC)."]}